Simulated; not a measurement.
{"material": "amorphous Si₅₀Sr₄₁Ti₉ oxide", "family": "silicate, aluminate and oxynitride glasses", "design": {"Al": 0, "Mg": 0, "Sr": 41, "La": 0, "Y": 0, "Sc": 0, "Ta": 0, "Ti": 9, "nitrogen": 0}, "nominal_atomic_percent": {"Si": 19.3, "Sr": 15.83, "Ti": 3.48, "O": 61.39}, "method": "One small cell of this glass, which a learned potential quenched from the melt. r²SCAN in the DFT code relaxed the atoms without spin, in a cell whose volume the potential had set, and HSE06 was run on the result. A gap lies between a cell's highest filled and lowest empty levels at Γ, so tail and defect states count. The formation energy is from the elements' crystals and O₂ and N₂ molecules, with no correction. The quench is many orders of magnitude faster than any real melt's, and the glass has no hydrogen or pores, so a deposited film may be denser or lighter. This composition may crystallise or unmix when it is really melted.", "check_against_measurements": "None of these values has been checked against measurements.", "atoms_in_the_cell": {"O": 49, "Si": 15, "Sr": 13, "Ti": 3}, "shows_crystalline_order": false, "formation_energy_ev_per_atom": -3.159, "r2scan_gap_ev": 3.803, "hse06_gap_ev": 5.212, "relaxation": {"converged": true, "steps": 7, "energy_change_ev": -0.2, "largest_force_left_ev_per_angstrom": 0.063}, "structure_from_the_learned_potential": {"cubic_cell_side_angstrom": 10.61, "positions_angstrom": {"O": [[7.847, 1.407, 6.894], [1.55, 9.356, 3.547], [7.822, 6.014, 6.028], [5.15, 4.626, 6.977], [0.965, 6.955, 2.791], [2.708, 1.016, 2.51], [1.828, 0.884, 5.013], [4.047, 10.153, 4.323], [6.837, 5.322, 3.724], [5.236, 7.706, 7.85], [9.447, 9.932, 7.504], [8.734, 7.283, 3.881], [9.329, 2.611, 4.053], [2.486, 6.856, 8.868], [0.918, 9.057, 8.902], [4.939, 2.335, 5.607], [4.595, 4.271, 2.704], [9.179, 0.542, 2.436], [1.896, 4.536, 2.908], [2.544, 8.668, 1.23], [2.255, 8.418, 6.67], [10.509, 1.729, 7.059], [5.217, 0.019, 1.204], [9.671, 4.227, 6.908], [1.742, 5.794, 0.566], [9.11, 8.701, 9.914], [3.146, 4.487, 9.425], [7.138, 1.187, 4.019], [7.36, 9.027, 1.552], [9.297, 0.146, 5.127], [5.555, 10.372, 7.726], [3.282, 4.41, 5.038], [10.503, 0.598, 0.149], [3.621, 6.565, 3.556], [8.984, 2.867, 9.376], [6.815, 3.522, 1.696], [5.886, 8.946, 10.005], [2.896, 3.111, 7.145], [6.202, 7.748, 4.696], [10.415, 8.795, 1.596], [3.446, 9.339, 8.864], [7.911, 5.705, 8.928], [7.603, 0.424, 10.582], [10.103, 4.973, 1.713], [4.037, 1.912, 9.201], [1.444, 2.452, 9.213], [9.897, 7.464, 7.578], [0.538, 4.97, 8.903], [6.065, 6.107, 1.281]], "Si": [[6.13, 4.844, 2.268], [5.101, 9.104, 8.588], [1.284, 8.466, 2.171], [9.286, 0.738, 6.715], [9.936, 8.787, 8.56], [2.555, 0.079, 3.81], [3.366, 5.008, 3.49], [7.424, 6.687, 4.566], [0.952, 5.535, 1.971], [4.191, 3.612, 6.203], [2.914, 2.971, 8.817], [8.732, 1.118, 3.852], [2.241, 8.353, 8.266], [1.863, 5.527, 9.596], [6.515, 9.963, 0.556]], "Sr": [[8.604, 6.979, 1.275], [5.084, 1.733, 2.864], [5.541, 5.864, 9.345], [2.422, 0.33, 0.174], [7.425, 3.478, 5.502], [10.56, 8.381, 5.157], [3.327, 0.506, 6.793], [4.808, 8.303, 2.387], [9.122, 2.803, 1.227], [6.598, 1.816, 8.922], [6.449, 10.089, 5.499], [0.855, 3.045, 5.069], [4.175, 6.931, 5.898]], "Ti": [[9.321, 10.154, 0.778], [8.941, 5.82, 7.55], [10.384, 3.17, 8.421]]}}, "structure_relaxed_by_dft": {"cubic_cell_side_angstrom": 10.61, "positions_angstrom": {"O": [[7.852, 1.386, 6.866], [1.584, 9.361, 3.557], [7.74, 5.982, 6.034], [5.058, 4.698, 6.988], [0.995, 6.973, 2.78], [2.726, 1.011, 2.514], [1.844, 0.887, 5.023], [4.061, 10.183, 4.346], [6.845, 5.358, 3.686], [5.228, 7.7, 7.846], [9.437, 9.915, 7.488], [8.732, 7.318, 3.964], [9.353, 2.601, 4.041], [2.436, 6.854, 8.85], [0.893, 9.047, 8.885], [4.97, 2.36, 5.64], [4.602, 4.254, 2.7], [9.205, 0.55, 2.412], [1.911, 4.54, 2.882], [2.575, 8.685, 1.237], [2.249, 8.413, 6.672], [10.517, 1.715, 7.048], [5.167, 0.08, 1.12], [9.649, 4.207, 6.929], [1.756, 5.82, 0.567], [9.1, 8.737, 9.923], [3.139, 4.499, 9.418], [7.158, 1.185, 4.002], [7.192, 8.989, 1.652], [9.334, 0.143, 5.109], [5.531, 10.372, 7.723], [3.283, 4.38, 5.014], [10.54, 0.634, 0.123], [3.628, 6.544, 3.573], [9.046, 2.821, 9.373], [6.848, 3.514, 1.731], [5.888, 8.957, 9.997], [2.877, 3.103, 7.137], [6.175, 7.748, 4.701], [10.459, 8.839, 1.584], [3.436, 9.34, 8.86], [7.873, 5.568, 8.879], [7.636, 0.383, 0.033], [10.115, 5.003, 1.736], [4.095, 1.98, 9.193], [1.467, 2.436, 9.212], [9.845, 7.436, 7.601], [0.508, 4.947, 8.949], [6.038, 6.085, 1.245]], "Si": [[6.129, 4.841, 2.253], [5.097, 9.094, 8.592], [1.316, 8.483, 2.171], [9.296, 0.724, 6.696], [9.913, 8.77, 8.56], [2.574, 0.094, 3.821], [3.377, 5.0, 3.478], [7.397, 6.698, 4.581], [0.965, 5.555, 1.965], [4.175, 3.62, 6.212], [2.925, 2.984, 8.812], [8.757, 1.109, 3.836], [2.225, 8.358, 8.269], [1.848, 5.529, 9.596], [6.493, 9.959, 0.587]], "Sr": [[8.592, 7.046, 1.399], [5.105, 1.739, 2.828], [5.528, 5.849, 9.318], [2.528, 0.338, 0.205], [7.416, 3.434, 5.447], [10.565, 8.456, 5.172], [3.301, 0.514, 6.817], [4.801, 8.283, 2.397], [9.151, 2.838, 1.244], [6.624, 1.714, 8.913], [6.414, 10.088, 5.477], [0.86, 3.035, 5.053], [4.163, 6.906, 5.905]], "Ti": [[9.394, 10.19, 0.743], [8.883, 5.8, 7.521], [10.403, 3.151, 8.406]]}}, "run_times": ["a learned potential's quench at 7 K/ps in LAMMPS, 4 melts to a run, 4 runs (399 atoms): 3,502 to 3,577 s each on 4 vCPUs (AMD EPYC).", "a learned potential's quench of 6 small cells in LAMMPS (80 atoms): 230 s on 4 vCPUs (AMD EPYC).", "r²SCAN relaxation, 6 runs (78 to 80 atoms): 44 to 105 s each on 16 vCPUs (AMD EPYC, Intel Xeon).", "r²SCAN single point, 6 runs (78 to 80 atoms): 7 to 32 s each on 16 vCPUs (AMD EPYC, Intel Xeon).", "HSE06 single point, 6 runs (78 to 80 atoms): 30 to 125 s each on 16 vCPUs (AMD EPYC, Intel Xeon)."]}